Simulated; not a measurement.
{"formula": "Rb3NiH5", "space_group": "P4/mbm", "property": "Bader charges", "method": {"name": "r²SCAN, with Bader's analysis of the density", "program": "our DFT code", "known_error": "In our tests on over 100 crystals, our DFT code's and VASP's mean charges of an element differed by 0.01 e in the median, and by about 0.3 e at most, in perchlorates, where our DFT code's match a calculation with all the electrons."}, "notes": ["Sites are numbered by element in the order of the structure's list, and are given only where an element's atoms differ by 0.05 e or more.", "A Bader charge is not an oxidation state: in a salt it's usually smaller, and in an alloy it also counts how the atoms share the space.", "Our own script averages the atoms' charges, and gives any maximum of the density on a bond between two like atoms of a non-metal or metalloid to those atoms.", "The remaining notes are on the crystal's structure and ground state.", "The gap in r²SCAN is typically 20 to 30% too narrow, by our tests."], "structure": {"cell": {"a": 7.627, "c": 5.885}, "sites": [["Rb", "2a", 0, 0, 0], ["Rb", "4h", 0.1826, 0.6826, 0.5], ["Ni", "2d", 0, 0.5, 0], ["H", "2b", 0, 0, 0.5], ["H", "8k", 0.399, 0.899, 0.1821]], "relaxed_in": "r²SCAN", "starting_structure": "a guess, made by putting other elements into another crystal's structure, and relaxing or resizing it with learned potentials"}, "values": {"mean_charges_e": {"Rb": 0.79, "Ni": 0.21, "H": -0.52}, "charges_of_unlike_sites_e": {"H1": -0.76, "H2": -0.46}, "mean_basin_volumes_Å3": {"Rb": 29.0, "Ni": 20.7, "H": 12.7}}, "ground_state": {"method": "r²SCAN", "program": "our DFT code", "energy_above_hull_meV_per_atom": 17, "magnetic_order": "none"}, "run_times": {"this_property": ["Our DFT code, r²SCAN single point with Bader charges (18 atoms, 175 k-points): 28 s on 4 vCPUs (Intel Xeon)."]}}